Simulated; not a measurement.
{"reaction": "SiHCl3 + Si2H6 → SiH3SiCl3 + SiH4", "what": "Silylation in the gas: H on Si changes places with SiH3 on the Si of Si2H6.", "about": "One reaction of two uncharged molecules in the gas. The first is a precursor for atomic layer or chemical vapour deposition, a fragment of one or the product of its earlier exchanges, and the other a co-reactant, etchant, by-product or radical that it may meet. Such reactions run where doses overlap, and are only analogues of those on a surface. The reaction was listed by rule, so the same pair may react faster in another way, and its molecules may never have been made. Each is taken as a monomer, though some, such as BH3 and many of Al's, dimerise. Formulas show which atoms are joined, and no multiple bonds.", "method": {"program": "PySCF 2.15.1, in Gaussian basis sets with density fitting. Elements beyond Kr have scalar-relativistic core potentials, and lighter ones no relativity.", "search": "The learned potential OrbMol-v2 searched each molecule's shapes, conformers and spins. It sought the path from random guesses with the bonds half made, and by drawing the free molecules together, and followed each saddle down on both sides. Isomers of one complex are taken to interconvert freely.", "structures": "The lowest few forms of each molecule and the lowest path's saddles were relaxed in ωB97X-D3(BJ), in def2-TZVP with def2-SVP on C and H. So were that path's intermediates, and the reactants' complex and the deepest one where the potential binds them by over 34 kJ/mol, in one whole spin. That functional also gave the harmonic vibrations (by finite differences), the dipoles, the Mayer bond orders and the Hirshfeld charges, whose free atoms are spherical, spin-restricted Hartree–Fock ones.", "energies": "Single points on those structures in def2-TZVPD, with no counterpoise correction. ωB97M-V is the main method, and each molecule has the spin that is lowest in it. Open shells are unrestricted, and so is a singlet saddle, pair's complex or molecule with a partly filled d shell, where ωB97X-D3(BJ) finds that lower. Those states were tested for stability only in that functional, from which the others start. The d⁰ molecules of Cr, Ru and Os were tested too, unless a doubt says otherwise, but are taken as open shells only where all four functionals prefer that by 8 kJ/mol or more, since exact exchange favours it. Other singlet molecules are restricted and untested. r²SCAN has no exact exchange, and usually puts barriers too low. Spin–orbit coupling is left out, but for the levels of free O, OH and halogen atoms, which are from separate first-order PBE0 runs in our DFT code.", "CCSD(T)": "On restricted Hartree–Fock orbitals with a frozen core, in def2-TZVPP, plus MP2's change on going to def2-QZVPP. It isn't extrapolated to a complete basis. Transition metals' outer s and p shells, and the d shells of Ga to Br and In to I, are correlated in these valence bases with no counterpoise correction, which overbinds their saddles and complexes (by up to 26 kJ/mol, or 39%, in a few tests in MP2).", "thermal_terms": "Ideal gases at 1 bar, of rigid rotors with unscaled harmonic vibrations, each in one conformer. The entropy of modes under about 100 cm⁻¹ is damped by Grimme's formula. All the methods share these terms.", "rates": "Transition-state theory from the free reactants over each saddle, with Eckart's tunnelling. That is in series with their meeting, as hard spheres 5 Å across, and with the products' parting, by detailed balance with such a meeting (or for a single product, with its falling apart at kT/h). They're forward rates, in the limit of high pressure, with any complex in a steady state. An error of 10 kJ/mol changes one eightfold at 300 °C. The shared entropies' error can be tenfold too, and isn't in the spread."}, "known_errors": ["Against measurements on small molecules, ωB97M-V missed three of our five marks. Its reaction enthalpies are off by 7 kJ/mol on average (8%) in 27 cases with no transition metal, which passed, and by 20 (24%) in 14 with one, which missed. Its 16 rates of abstraction are off threefold on average, which passed. Its 12 other rates are off twentyfold, and their changes between like cases by 106%, which missed. The worst are its only two of transition metals: Ti(NMe2)4 with NH3 is ten million times too slow, for no known reason, and Fe(CO)4 with H2, which changes spin, 20,000 times too fast. Its 20 activation energies are off by 7 kJ/mol (42%), which missed. In that order CCSD(T), which lacks that Ti case, is off by 6%, 16%, elevenfold, eightfold and 21%. Four more cases have no calculated rate. Nearly all the rates are of silanes and germanes, and none is of Mo, W, Ru, Rh or Ir, nor of an exchange between centres, a silylation, an addition to an oxo or a transfer of O.", "In 47 random cases with a rate, most of them small, a separate search from other random starts gave one over ten times higher in 1 (2%), by 300,000 times, and over ten times lower in 2.", "DFT refines only the potential's lowest saddle for a stage, unless that fails. "], "molecules": {"SiHCl3": {"spin": "singlet", "reacting_bonds": ["Si–H 1.47 Å, order 0.94"], "charges_e": ["Si +0.35"], "dipole_D": 0.83, "symmetry_number": 3}, "Si2H6": {"spin": "singlet", "reacting_bonds": ["Si–Si 2.33 Å, order 0.95"], "charges_e": ["Si +0.20"], "dipole_D": 0.0, "symmetry_number": 6}, "SiH3SiCl3": {"spin": "singlet", "reacting_bonds": ["Si–Si 2.31 Å, order 0.94"], "charges_e": ["Si +0.26"], "dipole_D": 1.57, "symmetry_number": 3}, "SiH4": {"spin": "singlet", "reacting_bonds": ["Si–H 1.48 Å, order 0.96"], "charges_e": ["Si +0.29"], "dipole_D": 0.0, "symmetry_number": 12}}, "reaction_enthalpy_at_298_K_kJ_mol": {"ωB97M-V": -3.2, "PW6B95-D3(BJ)": -3.6, "PBE0-D3(BJ)": -2.9, "r²SCAN-D4": -1.9, "CCSD(T)": -1.6, "range": "2.0 kJ/mol, of values near zero", "signs": "too near zero to tell"}, "of_which_zero_point_kJ_mol": -3.2, "reaction_entropy_at_298_K_J_mol_K": -10.4, "ωB97M-V_reaction_free_energy_at_1_bar_kJ_mol": {"100 °C": 1.0, "200 °C": 2.6, "300 °C": 4.3, "400 °C": 6.1}, "paths": [{"whole_spin": "singlet", "tries": 192, "path": "The lowest found. A lower one may exist.", "stages": [{"saddle_between": "the reactants' complex and the products' complex, by descents in DFT", "imaginary_mode_cm-1": "265i", "enthalpy_over_the_free_reactants_at_298_K_kJ_mol": {"ωB97M-V": 258.3, "PW6B95-D3(BJ)": 237.3, "PBE0-D3(BJ)": 232.7, "r²SCAN-D4": 241.3, "CCSD(T)": 269.9, "range": "37.2 kJ/mol, 15% of their mean size", "signs": "agree"}, "of_which_zero_point_kJ_mol": 8.9, "entropy_at_298_K_J_mol_K": -170.7, "parting": ["Si–H 1.59 Å, order 0.51", "Si–Si 2.60 Å, order 0.46"], "forming": ["Si–Si 2.58 Å, order 0.51", "Si–H 1.72 Å, order 0.35"], "other_bonds_between_the_two": ["Si–Si 2.50 Å, order 0.49"], "charge_on_the_first_reactants_atoms_e": -0.13, "structure_Å": "Cl 0.00 0.00 0.00; Si -0.63 -1.48 1.36; H -1.14 -2.34 2.61; Cl -1.36 -2.94 0.13; Cl 1.25 -1.80 2.15; Si -1.94 -1.07 3.45; H -3.00 -2.08 3.65; H -2.55 0.28 3.73; H -0.76 -1.09 4.34; Si -2.69 0.06 1.23; H -2.84 -0.26 -0.21; H -3.98 -0.26 1.89; H -2.31 1.46 1.49"}]}], "rates": {"°C": [100, 200, 300, 400], "log10_rate_constant_cm3_per_molecule_and_s": {"ωB97M-V": [-51.5, -43.7, -38.6, -35.0], "PW6B95-D3(BJ)": [-48.6, -41.4, -36.7, -33.4], "PBE0-D3(BJ)": [-47.9, -40.9, -36.3, -33.0], "r²SCAN-D4": [-49.1, -41.8, -37.1, -33.7], "CCSD(T)": [-53.1, -45.0, -39.7, -35.9], "range": [5.2, 4.1, 3.4, 2.9]}, "ωB97M-V_log10_chance_per_collision": [-42.0, -34.3, -29.3, -25.7], "ωB97M-V_limited_at_300_°C_by": "a saddle", "ωB97M-V_tunnelling_factor_at_the_highest_saddle": [1.0, 1.0, 1.0, 1.0]}, "run_times": ["search over shapes, conformers and spins, with the learned potential OrbMol-v2, 4 runs (5 to 8 atoms): 13 to 17 s each on 4 vCPUs (AMD EPYC, Intel Xeon).", "ωB97X-D3(BJ) relaxations and vibrations, and single points in four functionals, in PySCF, 2 runs (5 to 8 atoms): 83 to 130 s each on 8 vCPUs (AMD EPYC, Intel Xeon).", "ωB97X-D3(BJ) relaxations and vibrations, and single points in four functionals, in PySCF, 2 runs (5 to 8 atoms): 24 to 60 s each on 4 vCPUs (AMD EPYC).", "search for a reaction's path, with the learned potential OrbMol-v2, 2 runs (13 atoms): 332 to 594 s each on 16 vCPUs (AMD EPYC).", "ωB97X-D3(BJ) saddle search and vibrations, and single points in four functionals, in PySCF (13 atoms): 1,616 s on 8 vCPUs (AMD EPYC).", "CCSD(T) in a triple-zeta basis, and MP2 in that and a quadruple-zeta one, in PySCF (13 atoms): 1,064 s on 16 vCPUs (AMD EPYC).", "CCSD(T) in a triple-zeta basis, and MP2 in that and a quadruple-zeta one, in PySCF, 3 runs (5 to 8 atoms): 38 to 143 s each on 4 vCPUs (AMD EPYC).", "CCSD(T) in a triple-zeta basis, and MP2 in that and a quadruple-zeta one, in PySCF (8 atoms): 326 s on 8 vCPUs (AMD EPYC)."]}